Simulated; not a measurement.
{"title": "Ga (adatom) + Al (top layer) → Ga (top layer) + Al (adatom), on AlN(10-10)", "sort": "incorporation of an adatom", "process": "epitaxy on AlN from the vapour, or its doping, pretreatment or contamination", "equation": "Ga (adatom) + Al (top layer) → Ga (top layer) + Al (adatom)", "surface": "AlN(10-10): the unreconstructed m-plane. It is clean.", "series": [{"series": "incorporation of an adatom, as the dopant changes (its sublattice: cation sites; crystal: AlN; face: (10-10); cover: none)", "what_changes": "the dopant", "here": "Ga"}, {"series": "incorporation of an adatom, as the crystal changes (dopant: Ga; its sublattice: cation sites; face: (10-10); cover: none)", "what_changes": "the crystal", "here": "AlN"}, {"series": "incorporation of an adatom, as the face changes (dopant: Ga; its sublattice: cation sites; crystal: AlN; cover: none)", "what_changes": "the face", "here": "(10-10)"}], "method": {"slab": "The slab has 6 atomic layers, and was built at the bulk's r²SCAN+rVV10 lattice constants. Its lowest two layers are held, as is the underside's ending of H. The top's reconstruction and cover were chosen, and weren't tested against others. For this record DFT relaxed all but the 48 held atoms of the slab's 113 (Al₄₈GaN₄₈H₁₆), in a periodic cell of 12.42 by 9.95 Å at 90° (1.23 nm²) that is 22.5 Å high.", "dft": "Plane-wave PAW DFT in our DFT code, with a cutoff of 510 eV (around which the plane waves fade out), a 2×2 mesh of k-points shifted from Γ by 0.5 and 0.5 of a step, Gaussian smearing of 0.02 eV and a dipole correction. Structures were converged on r²SCAN+rVV10's own forces, to 0.03 eV/Å unless a doubt says otherwise, by our optimiser, in which a learned potential only chooses the next point. Each energy is then a single point with a search for lower electronic states, magnetic ones included. The values in HSE06-D3(BJ), rev-vdW-DF2, RPBE and ωB97M-V are such single points on r²SCAN+rVV10's structures, and not those methods' own minima or saddles. RPBE has no dispersion term, so can put a state that dispersion binds, as it does a large adsorbed molecule, far too high.", "search": "Where a state's sites or forms were searched, that was done with the potential PET-MAD (PET-MAD-S 1.6, learned from r²SCAN without spin), with D3(BJ) added. DFT relaxed the lowest few, and its lowest is given, passing over any that were seen to have split or swapped atoms. A lower form may exist.", "warnings": "The optimiser's points go through the program's interface for dynamics, which can warn of a trajectory's energy whenever the search jumps to an unrelated structure. A real change of electronic state at a given structure shows against its single point, and is then listed as a doubt."}, "known_errors": ["This sort of energy hasn't been checked against measurements.", "On our structures, mostly of non-metals, VASP's single points repeated 133 of r²SCAN+rVV10's barriers to 0.008 eV on average (1% of their mean size), and 159 reaction energies to 0.012 eV (1%). A finer k-mesh moved such values by under 0.01 eV on average (under 1%), and by 0.17 eV at most.", "Energies are electronic ones, extrapolated to no smearing, with no zero-point, thermal or entropy terms and no spin–orbit coupling. They hold for this slab and coverage, and the slab's size wasn't varied for this case."], "values": [{"quantity": "incorporation energy", "definition": "The change in energy as an adatom of Ga and one Al atom of the top layer swap roles, which is negative where that is favoured. Each adatom is in the lowest place that was found near the site, other than those in which it enters the lattice, which can be lower. No path between the two was calculated.", "eV": {"r²SCAN+rVV10": 1.51, "HSE06-D3(BJ)": 1.55, "rev-vdW-DF2": 1.53, "RPBE": 1.57, "ωB97M-V": 1.56}, "agreement": "The slab's 4 methods with dispersion agree on the sign, and span 0.05 eV, or 3% of r²SCAN+rVV10's value. RPBE, without dispersion, has the same sign as r²SCAN+rVV10."}], "notes": ["HSE06-D3(BJ)'s values are less sure, since the program warned of the state “Ga as an adatom” (dispersion reference change)."], "states": {"about": "All of these are r²SCAN+rVV10's, unless a key names another method. An atom's number is its place in the cell, and a bonded neighbour is any atom within about 1.3 times the sum of the covalent radii, which at a saddle can be a mere contact. Atoms' moments are Hirshfeld's. A slab's gap and edges are those of the whole thin slab at its k-points, surface states and underside included, so they aren't the material's own. Those points omit Γ, so they can overstate even the slab's gap, and serve only to compare states. The dipole is the whole cell's, and is positive where its positive end is on top.", "each": [{"state": "Ga as an adatom", "formula": "Al₄₈GaN₄₈H₁₆", "forms_relaxed_by_dft": 2, "bonded_neighbours_Å": {"Ga113": "N15 2.07, Al3 2.84, Al20 3.12, Al19 3.12", "Al2": "N6 1.76, N23 1.83, N22 1.84"}, "bader_charges_e": {"Ga113": 0.19, "Al2": 2.43}, "moments_muB": {"cell": 1.0, "Ga113": 0.49, "Al3": 0.26}, "gap_eV": {"r²SCAN+rVV10": 1.43, "HSE06-D3(BJ)": 1.76}, "band_edges_from_the_vacuum_eV": {"r²SCAN+rVV10": {"highest_filled": -4.24, "lowest_empty": -2.81}, "HSE06-D3(BJ)": {"highest_filled": -4.37, "lowest_empty": -2.61}}, "dipole_e_Å": 0.81, "positions_Å": "Al2 4.67 2.59 13.53; Al3 7.76 2.54 13.78; N6 4.66 4.34 13.72; N15 7.76 -0.64 13.76; Al19 6.18 -0.03 12.91; Al20 9.34 -0.03 12.91; N22 3.11 1.85 12.89; N23 6.22 1.86 12.88; Ga113 7.76 0.34 15.58"}, {"state": "Ga in the top layer, and the Al atom that it displaced as an adatom nearby", "formula": "Al₄₈GaN₄₈H₁₆", "forms_relaxed_by_dft": 7, "bonded_neighbours_Å": {"Al113": "N14 1.89, Ga2 2.65, Al18 3.00, Al19 3.00", "Ga2": "N6 1.87, N23 2.05, N22 2.05, Al113 2.65"}, "bader_charges_e": {"Al113": 0.92, "Ga2": 0.95}, "moments_muB": {"cell": 1.0, "Al113": 0.54, "Ga2": 0.19}, "gap_eV": {"r²SCAN+rVV10": 1.35, "HSE06-D3(BJ)": 1.72}, "band_edges_from_the_vacuum_eV": {"r²SCAN+rVV10": {"highest_filled": -4.38, "lowest_empty": -3.03}, "HSE06-D3(BJ)": {"highest_filled": -4.55, "lowest_empty": -2.84}}, "dipole_e_Å": 0.87, "positions_Å": "Ga2 4.66 2.56 13.98; N6 4.66 4.42 13.76; N14 4.66 -0.65 13.80; Al18 3.06 -0.02 12.89; Al19 6.25 -0.02 12.89; N22 3.08 1.85 12.86; N23 6.23 1.85 12.86; Al113 4.65 0.34 15.42"}]}, "run_times": ["relaxations with the learned potential PET-MAD and D3(BJ), 2 runs (113 atoms): 116 to 132 s each on 8 vCPUs (AMD EPYC, Intel Xeon).", "r²SCAN+rVV10 relaxation in our DFT code, with the learned potential PET-MAD choosing the steps, 9 runs (113 atoms): 149 to 542 s each on 16 vCPUs (AMD EPYC).", "r²SCAN+rVV10 single point in our DFT code, with a search for lower electronic states, 9 runs (113 atoms): 67 to 179 s each on 16 vCPUs (AMD EPYC, Intel Xeon).", "rev-vdW-DF2 single point in our DFT code, with a search for lower electronic states, 2 runs (113 atoms): 110 to 128 s each on 16 vCPUs (AMD EPYC).", "RPBE single point in our DFT code, with a search for lower electronic states, 2 runs (113 atoms): 97 to 129 s each on 16 vCPUs (AMD EPYC, Intel Xeon).", "HSE06-D3(BJ) single point in our DFT code, with a search for lower electronic states, 2 runs (113 atoms): 15 to 20 s each on one H200.", "ωB97M-V single point in our DFT code, with a search for lower electronic states, 2 runs (113 atoms): 38 to 41 s each on one H200."]}